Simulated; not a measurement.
{"property": "energy of slip along a plane", "host": "NbAs", "host_structure": "NbAs-type", "slip": "slip by [0 1 0] on (0 0 1)", "series": ["The slip by [0 1 0] on (0 0 1) in NbAs-type crystals", "Slip in NbAs-type NbAs"], "definition": "It's the generalised stacking-fault energy: the excess over the perfect crystal, for each unit of area, as the crystal above a plane slips on that below. Its highest value is the unstable fault energy, and isn't a dislocation's Peierls barrier. On the straight path the atoms and the cell relax only along the normal. Its second half mirrors its first. On the free path they also relax sideways, at right angles to the vector. No atom relaxes along the vector, and the plane keeps its smallest cell, so a lower route may exist. This slip was chosen for its wide gap and short vector, and needn't be one that the crystal uses. Where the plane has unlike gaps between its layers of atoms, the curve is for one of them, which the structure shows.", "method": "r²SCAN, with plane waves and PAW, in a leaning periodic cell of 16 atoms with no vacuum, and one slip plane in its 24 Å. The learned potential PET-MAD mapped 143 shifts, up to 1.2 Å to either side of the straight path, in each of 2 gaps between atomic planes, and chose the gap. Its lowest route gave the free path's starts. The plane waves faded out smoothly about a cutoff of 390 eV, with Gaussian smearing of 0.2 eV, and energies are taken to zero width. It was relaxed on 10×10×1 k-points, and its energy is on 16×16×2 (generalised). The DFT code's search for lower electronic states ran on each final structure, and included magnetic ones. PBEsol, RPBE and LDA repeated the highest points as single points on r²SCAN's structures, at 300, 300 and 300 eV. The structures were scaled by 0.992 for PBEsol, 1.008 for RPBE and 0.986 for LDA, which brings the pure host to that functional's own volume. There is no spin–orbit coupling, and no vibration or temperature. Neighbours are listed out to 3.20 Å, or to 1.22 times the nearest one's distance if that is more.", "known_errors": "The energy of slip hasn't been checked against measurements. Cells half as long again moved six curves' tops by 0.3% on average. A search on a wider grid, with about four times the points, found no lower unbroken path for any of 20 curves drawn at random.", "geometry_r2SCAN": {"vector_in_the_printed_cells_ang": [-3.458, 0.0, 0.0], "its_length_ang": 3.458, "gap_between_the_atomic_planes_ang": 1.973}, "straight_path": {"highest_energy_mJ_per_m2": {"r2SCAN": 1941, "PBEsol": 1831, "RPBE": 1705, "LDA": 1894}, "agreement": "The methods agree on the sign. They span 236, or 13% of their mean size.", "its_share_of_the_vector": 0.5, "steepest_slope_r2SCAN_GPa": 18.58, "curve_r2SCAN": {"share_of_the_vector": [0.083, 0.167, 0.25, 0.333, 0.417, 0.5], "energy_mJ_per_m2": [97.3, 397, 872, 1391, 1797, 1941], "restoring_stress_GPa": [6.87, 13.77, 17.9, 16.38, 9.79, 0.0], "expansion_along_the_normal_ang": [0.01, 0.04, 0.09, 0.14, 0.19, 0.2], "shortest_distance_across_the_plane_ang": ["Nb–As 2.64", "Nb–As 2.68", "Nb–As 2.75", "Nb–As 2.84", "Nb–As 2.95", "As–As 2.99"]}, "at_the_highest_point_r2SCAN": {"on_the_coarser_mesh_mJ_per_m2": 1934, "nearest_inequivalent_atoms": [{"element": "Nb", "height_ang": -3.99, "neighbours_ang": "2 As at 2.607, 4 As at 2.632", "bader_charge_e": 1.13}, {"element": "As", "height_ang": -2.04, "neighbours_ang": "2 Nb at 2.607, 4 Nb at 2.680, 1 As at 2.988", "bader_charge_e": -1.13}, {"element": "Nb", "height_ang": -0.95, "neighbours_ang": "4 As at 2.680, 1 Nb at 3.025, 4 As at 3.091", "bader_charge_e": 1.1}, {"element": "As", "height_ang": 0.95, "neighbours_ang": "4 Nb at 2.695, 1 As at 2.988, 4 Nb at 3.091", "bader_charge_e": -1.03}, {"element": "Nb", "height_ang": 2.08, "neighbours_ang": "2 As at 2.615, 4 As at 2.695, 1 Nb at 3.025", "bader_charge_e": 1.06}, {"element": "As", "height_ang": 4.04, "neighbours_ang": "2 Nb at 2.615, 4 Nb at 2.634", "bader_charge_e": -1.14}], "cell_ang": [[3.458, 0.0, 0.0], [0.0, 3.458, 0.0], [-1.729, 0.0, 23.724]], "atoms_ang": ["As 1.729 0.000 0.894", "Nb 0.000 1.729 1.862", "As 1.729 1.729 3.834", "Nb 0.000 0.000 4.806", "As 0.000 1.729 6.770", "Nb 1.729 0.000 7.744", "As 0.000 0.000 9.695", "Nb 1.729 1.729 10.792", "As 0.000 0.000 12.683", "Nb 1.729 1.729 13.817", "As 0.000 1.729 15.779", "Nb 1.729 0.000 16.758", "As 1.729 1.729 18.731", "Nb 0.000 0.000 19.701", "As 1.729 0.000 21.675", "Nb 0.000 1.729 22.644"]}}, "free_path": "It leapt 1.7 Å sideways between two points, past a ridge that wasn't calculated, so it gives no barrier.", "perfect_crystal_r2SCAN": {"space_group": "I4_1md (109)", "unstrained_cell_to_which_the_indices_refer": {"a_ang": 3.458, "b_ang": 3.458, "c_ang": 11.762, "alpha": 90.0, "beta": 90.0, "gamma": 90.0}, "bulk_modulus_at_fixed_shape_and_sites_GPa": 173, "atoms": [{"element": "As", "neighbours_ang": "2 Nb at 2.624, 4 Nb at 2.630", "bader_charge_e": -1.12}, {"element": "Nb", "neighbours_ang": "2 As at 2.624, 4 As at 2.630", "bader_charge_e": 1.12}]}, "run_times": ["r²SCAN relaxation of the perfect crystal, in the DFT code (4 atoms): 133 s on 8 vCPUs (AMD EPYC).", "a search of paths of slip on the learned potential PET-MAD (8 atoms): 35 s on 16 vCPUs (AMD EPYC).", "r²SCAN single points of the perfect crystal, in the DFT code (16 atoms): 113 s on 8 vCPUs (AMD EPYC 9755).", "r²SCAN relaxations and single points along a slip, in the DFT code, 4 runs (16 atoms): 253 to 3,224 s each on 16 vCPUs (AMD EPYC 9755).", "PBEsol search for the perfect crystal's volume, in the DFT code (4 atoms): 77 s on 8 vCPUs (Intel Xeon).", "PBEsol single points on r²SCAN's structures, in the DFT code (16 atoms): 129 s on 16 vCPUs (Intel Xeon).", "RPBE search for the perfect crystal's volume, in the DFT code (4 atoms): 80 s on 8 vCPUs (Intel Xeon).", "RPBE single points on r²SCAN's structures, in the DFT code (16 atoms): 310 s on 16 vCPUs (Intel Xeon).", "LDA search for the perfect crystal's volume, in the DFT code (4 atoms): 76 s on 8 vCPUs (Intel Xeon).", "LDA single points on r²SCAN's structures, in the DFT code (16 atoms): 211 s on 16 vCPUs (Intel Xeon)."]}